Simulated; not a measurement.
{"series": "Selective deposition: Ru(tmm)(CO)₃ [tricarbonyl(trimethylenemethane)ruthenium] on a layer of toluidine [p-toluidine] on each surface", "what_changes": "the surface", "about": "These values are gathered from the members' own records, and the series may have further members that aren't given here. A pair of members is compared in the methods that have both. The methods disagree on it if two put it in opposite orders, each by more than any stated margin, and it's otherwise too close to tell if one is within that margin. Signs are counted likewise. A percentage is null where the mean size is within the margin. Agreement between methods doesn't show that they're right.", "quantities": [{"quantity": "the whole precursor's adsorption energy on the full layer, in eV", "methods_and_checks": ["Plane-wave PAW DFT on slabs in the DFT code. Learned potentials proposed the structures, r²SCAN+rVV10 converged them, and any other method is a single point on those. Energies have no zero-point terms. Each member has the fastest of its searched reactions, by transition-state theory at 250 °C and 10 Pa, so the sort can change along the series. A product can fall back until its by-product leaves, or until a further step uses it up, which is assumed to take a second. An H atom that splits off an arriving molecule on a metal is assumed not to return. The layer is one packing in a small periodic cell, on an ideal slab, and a missing molecule repeats in every cell. A real layer has a range of gaps, and boundaries and dirt, and can spread aside to make room. A co-reactant can also change it, as by hydrolysing a silane's remaining ligands. So these numbers don't say whether a real film grows. No barrier in a layer has been checked against a measurement. Forty cases on layers were searched again, from another seed and with twice the effort. In r²SCAN+rVV10, 76 bound states moved by 0.06 eV on average (5% of the binding), and three were lower by 0.2 to 0.9 eV. 126 reactions' tops moved by 0.15 eV (13% of their mean distance from the gas's level): 12 were lower by 0.2 to 1.3 eV, and 14 higher by 0.2 to 1.0. So the fastest rate at 250 °C moved over a hundredfold on 17 of 75 faces. Both searches share their potentials and their rules for sites, and can miss the same path. These are calculated steps on ideal slabs, and no forecast of whether or where a film grows, even where the methods agree. A rule that we built on such steps called 22 of 50 published cases of selective deposition rightly (44%), where always saying “no selectivity” gets 25."], "members": [{"member": "bare Cu(111)", "r²SCAN+rVV10": -0.43, "rev-vdW-DF2": -0.36, "optB88-vdW": -0.56}, {"member": "bare Ru(0001)", "note": "It binds more strongly beyond a barrier to its entry.", "r²SCAN+rVV10": -0.6, "rev-vdW-DF2": -0.43, "optB88-vdW": -0.63}]}, {"quantity": "the energy of the fastest reaction's top on the full layer, from the reactants, in eV"}, {"quantity": "the whole precursor's adsorption energy on the layer with one molecule missing, in eV", "methods_and_checks": ["Plane-wave PAW DFT on slabs in the DFT code. Learned potentials proposed the structures, r²SCAN+rVV10 converged them, and any other method is a single point on those. Energies have no zero-point terms. Each member has the fastest of its searched reactions, by transition-state theory at 250 °C and 10 Pa, so the sort can change along the series. A product can fall back until its by-product leaves, or until a further step uses it up, which is assumed to take a second. An H atom that splits off an arriving molecule on a metal is assumed not to return. The layer is one packing in a small periodic cell, on an ideal slab, and a missing molecule repeats in every cell. A real layer has a range of gaps, and boundaries and dirt, and can spread aside to make room. A co-reactant can also change it, as by hydrolysing a silane's remaining ligands. So these numbers don't say whether a real film grows. No barrier in a layer has been checked against a measurement. Forty cases on layers were searched again, from another seed and with twice the effort. In r²SCAN+rVV10, 76 bound states moved by 0.06 eV on average (5% of the binding), and three were lower by 0.2 to 0.9 eV. 126 reactions' tops moved by 0.15 eV (13% of their mean distance from the gas's level): 12 were lower by 0.2 to 1.3 eV, and 14 higher by 0.2 to 1.0. So the fastest rate at 250 °C moved over a hundredfold on 17 of 75 faces. Both searches share their potentials and their rules for sites, and can miss the same path. These are calculated steps on ideal slabs, and no forecast of whether or where a film grows, even where the methods agree. A rule that we built on such steps called 22 of 50 published cases of selective deposition rightly (44%), where always saying “no selectivity” gets 25."], "members": [{"member": "bare Cu(111)", "r²SCAN+rVV10": -0.63, "rev-vdW-DF2": -0.54, "optB88-vdW": -0.79}, {"member": "bare Ru(0001)", "r²SCAN+rVV10": -4.01, "rev-vdW-DF2": -3.39, "optB88-vdW": -3.2}]}, {"quantity": "the energy of the fastest reaction's top on the layer with one molecule missing, from the reactants, in eV"}]}